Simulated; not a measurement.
{"property": "nucleation of a metal on a surface: a small cluster, flat against heaped", "metal": "Cu", "atoms": 3, "substrate": "monolayer MoSe₂", "series": ["Cu clusters on monolayer MoSe₂, by the number of atoms", "Clusters of 3 atoms on monolayer MoSe₂, by the metal", "Clusters of 3 Cu atoms, by the substrate"], "slab": "It's one free-standing layer. Its cell has 48 atoms.", "method": "Plane-wave PAW DFT, with a dipole correction, a 2×2 k-mesh and 0.03 eV of Gaussian smearing, from which the energies are extrapolated to none. r²SCAN+rVV10 (cutoff 450 eV) chose the structures. PBEsol (420 eV) and rev-vdW-DF2 (420 eV) relaxed those again wherever they give a value, with no wider search. Each of these has its own lattice constant. In the DFT code each final energy had a search for lower electronic states with collinear spins, which doesn't try every magnetic order. There is no spin–orbit, zero-point or thermal term, and no vibrations were calculated. The free atom is in each method's lowest state, which needn't be the real atom's.", "search": "The learned potentials PET-MAD-S v1.6.0 and PET-OMat-S v1.0.0 (with D3) and a third one relaxed 390 random, grown and altered starts, and any that split or came within 4.3 Å of its periodic image was dropped. r²SCAN+rVV10 at 450 eV on a 1×1 k-mesh shifted off Γ began to relax 14 of their low structures, and went on with 5, of which 2 had the full settings. A potential also chose some of the relaxations' steps, but every structure here ends on DFT's own forces (at most 0.06 eV/Å, or 0.08 in the other relaxed methods).", "definitions": "A cluster is heaped if an atom sits on top of others, or stands over 1.2 Å above one and clearly further from the slab, so an upright one counts. Any other is called flat, and can be tilted, puckered or even three-dimensional. Either may be a saddle. One under which a bond of the slab has parted counts apart, as reacted. Reactions, alloying and defects weren't searched for. But for their difference, the energies are of the lower of flat and heaped, and a positive binding is a gain.", "known_errors": "This method missed our own marks against measurements. In r²SCAN+rVV10, dimers' binding on metals had a median error of 47% (0.09 eV; always guessing the measured median gives 34%), too strong in 6 of 14, with the right sign in 10 of 11 changes over 0.1 eV. Lone atoms' binding, nearly all on metals, had a median error of 26% (0.53 eV; always guessing the measured median gives 15%), too strong in 21 of 26, with the right sign in 48 of 62 changes over 0.1 eV. Whether the flat cluster of six is the lower gave the observed wetting in 50 of 59 pairs, and wrongly said 'wets' in 9 and 'does not wet' in 0, while guessing that metals alone are wetted gets 50. No nitride, silica or passivated face was among these. A search of twice the effort from another seed, on 25 random pairs of this sort, ended over 0.1 eV lower for 8 of 129 structures and as much higher for 1 (by at most 1.2 eV, or 11% of that one's binding against free atoms). It found 6 forms that the first hadn't, and missed 3. With a denser mesh (and a metal one layer thicker) or a wider sheet, the binding per atom of 12 clusters of four against free atoms moved by at most 0.09 eV (2%). Heaped less flat moved by at most 0.11 eV (10% of its mean size), but for one case whose new search missed the lowest heap, by 2.0 eV.", "energies_eV": {"heaped less flat, for the whole cluster (positive if flat is lower)": {"r²SCAN+rVV10": -0.29, "PBEsol": -0.39, "rev-vdW-DF2": -0.26}, "binding per atom, against lone adatoms": {"r²SCAN+rVV10": 0.55, "PBEsol": 0.56, "rev-vdW-DF2": 0.63}, "binding of the last atom, against a lone adatom": {"r²SCAN+rVV10": 1.02, "PBEsol": 0.96, "rev-vdW-DF2": 0.96}, "energy per atom over the bulk metal": {"r²SCAN+rVV10": 1.96, "PBEsol": 1.88, "rev-vdW-DF2": 1.72}, "binding per atom, against free atoms": {"r²SCAN+rVV10": 2.17, "PBEsol": 2.19, "rev-vdW-DF2": 1.88}}, "agreement_on_the_sign": {"heaped less flat, for the whole cluster (positive if flat is lower)": "all 3 methods agree", "binding per atom, against lone adatoms": "all 3 methods agree"}, "structures_in_r²SCAN+rVV10": {"surface_cell_ang": [[13.22, 0.0], [6.61, 11.44]], "flat": {"shape": "planar", "raised_atoms": 0, "distances_between_neighbours_ang": [2.29, 2.3, 2.36], "each_atom's_nearest_in_the_slab_ang": ["Se 2.31", "Se 2.35", "Se 2.34"], "heights_over_the_clean_slab's_highest_atom_but_H_ang": [2.23, 2.28, 2.27], "largest_move_of_a_slab_atom_but_H_ang": 0.05, "bader_charge_e": 0.42, "atoms'_Hirshfeld_moments_muB": [0.1, 0.1, 0.1], "moment_of_the_cell_muB": 1.0, "highest_filled_and_lowest_empty_level_on_the_mesh_from_the_vacuum_eV": [-3.89, -3.74], "binding_within_the_cluster_lifted_off_and_frozen_eV": 3.96, "binding_of_that_frozen_cluster_to_the_slab_eV": 2.27, "distance_to_its_periodic_image_ang": 10.9, "atoms_from_its_middle_ang": ["Cu 1.14 0.65 -0.03", "Cu -1.16 0.69 0.02", "Cu 0.02 -1.35 0.01"], "nearest_slab_atoms_ang": ["Se 1.61 0.95 -2.27", "Se -0.09 -1.98 -2.24", "Se -1.77 0.95 -2.23"]}, "heaped": {"shape": "planar", "raised_atoms": 1, "distances_between_neighbours_ang": [2.29, 2.31, 2.41], "each_atom's_nearest_in_the_slab_ang": ["Se 2.38", "Se 3.94", "Se 2.37, Se 2.41, Se 2.41"], "heights_over_the_clean_slab's_highest_atom_but_H_ang": [1.95, 3.53, 1.34], "largest_move_of_a_slab_atom_but_H_ang": 0.12, "bader_charge_e": 0.45, "atoms'_Hirshfeld_moments_muB": [0.1, 0.1, 0.0], "moment_of_the_cell_muB": 1.0, "highest_filled_and_lowest_empty_level_on_the_mesh_from_the_vacuum_eV": [-3.79, -3.62], "binding_within_the_cluster_lifted_off_and_frozen_eV": 3.96, "binding_of_that_frozen_cluster_to_the_slab_eV": 2.56, "distance_to_its_periodic_image_ang": 11.3, "atoms_from_its_middle_ang": ["Cu -0.01 1.34 -0.32", "Cu 0.00 -0.34 1.26", "Cu 0.01 -0.99 -0.93"], "nearest_slab_atoms_ang": ["Se 0.01 -2.99 -2.21", "Se 0.00 2.79 -2.21", "Se 1.77 -0.01 -2.25", "Se -1.75 -0.01 -2.25", "Mo 0.01 -1.00 -3.85"]}}, "lone_adatom": {"binding_against_the_free_atom_eV": {"r²SCAN+rVV10": 1.62, "PBEsol": 1.63, "rev-vdW-DF2": 1.25}, "in_r²SCAN+rVV10": {"each_atom's_nearest_in_the_slab_ang": ["Se 2.34, Se 2.34, Se 2.34"], "heights_over_the_clean_slab's_highest_atom_but_H_ang": [1.27], "largest_move_of_a_slab_atom_but_H_ang": 0.1, "bader_charge_e": 0.3, "atoms'_Hirshfeld_moments_muB": [0.3], "moment_of_the_cell_muB": 1.0, "highest_filled_and_lowest_empty_level_on_the_mesh_from_the_vacuum_eV": [-4.26, -3.81]}}, "free_atom's_unpaired_electrons": {"r²SCAN+rVV10": 1.0, "PBEsol": 1.0, "rev-vdW-DF2": 1.0, "HSE06+D3(BJ)": 1.0}, "bulk_metal_cohesive_energy_eV": {"r²SCAN+rVV10": 4.14, "PBEsol": 4.08, "rev-vdW-DF2": 3.6}, "clean_slab_in_r²SCAN+rVV10": {"band_edges_from_the_vacuum_on_a_3x3_mesh_through_Gamma_eV": [-5.58, -4.01]}, "other_runs": "Those of the lone adatom, the clean slab and the other references are in this pair's record of two atoms, and each smaller cluster's in its own.", "run_times": ["relaxations with a learned potential, and not DFT, 4 runs (51 atoms): 1 to 11 s each on one shared H100.", "search for a cluster's structures on the learned potential PET-MAD-S v1.6.0 (51 atoms): 180 s on 8 vCPUs (AMD EPYC).", "search for a cluster's structures on the learned potential PET-OMat-S v1.0.0 (51 atoms): 360 s on 8 vCPUs (AMD EPYC).", "r²SCAN+rVV10 points of a first look at a cluster, in the DFT code, 6 runs (51 atoms): 92 to 362 s each on 8 vCPUs (AMD EPYC, AMD EPYC 9755, Intel Xeon).", "r²SCAN+rVV10 points of a first look at a cluster (first steps chosen on PET-MAD-S v1.6.0, corrected to them), in the DFT code, 4 runs (51 atoms): 124 to 246 s each on 8 vCPUs (AMD EPYC, Intel Xeon).", "r²SCAN+rVV10 points of a first look at a cluster (first steps chosen on PET-OMat-S v1.0.0, corrected to them), in the DFT code, 4 runs (51 atoms): 119 to 332 s each on 8 vCPUs (AMD EPYC, Intel Xeon).", "r²SCAN+rVV10 points that relax a cluster, in the DFT code, 3 runs (51 atoms): 204 to 221 s each on 8 vCPUs (AMD EPYC, Intel Xeon).", "r²SCAN+rVV10 points that relax a cluster (first steps chosen on PET-MAD-S v1.6.0, corrected to them), in the DFT code (51 atoms): 55 s on 8 vCPUs (AMD EPYC).", "r²SCAN+rVV10 points that relax a cluster, with the search for lower states, in the DFT code (51 atoms): 376 s on 16 vCPUs (AMD EPYC).", "r²SCAN+rVV10 points that relax a cluster, with the search for lower states (first steps chosen on PET-MAD-S v1.6.0, corrected to them), in the DFT code (51 atoms): 596 s on 16 vCPUs (AMD EPYC).", "PBEsol points that relax a cluster, with the search for lower states, in the DFT code (51 atoms): 291 s on 16 vCPUs (Intel Xeon).", "rev-vdW-DF2 points that relax a cluster, with the search for lower states, in the DFT code (51 atoms): 214 s on 16 vCPUs (AMD EPYC).", "r²SCAN+rVV10 single points of a cluster lifted off its slab, with the search for lower states, in the DFT code, 2 runs (3 atoms): 61 to 134 s each on 8 vCPUs (AMD EPYC 9755, Intel Xeon).", "PBEsol points that relax a cluster, with the search for lower states (first steps chosen on PET-MAD-S v1.6.0, corrected to them), in the DFT code (51 atoms): 314 s on 16 vCPUs (AMD EPYC).", "rev-vdW-DF2 points that relax a cluster, with the search for lower states (first steps chosen on PET-MAD-S v1.6.0, corrected to them), in the DFT code (51 atoms): 307 s on 16 vCPUs (AMD EPYC)."]}